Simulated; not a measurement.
{"formula": "Zr4Ir3Pd", "space_group": "Pm", "property": "plasma frequency and Fermi velocity", "method": {"name": "r²SCAN", "program": "The DFT code and BoltzTraP2 26.3.1", "known_error": "In our tests on 28 metals, its plasma frequencies missed the measured ones by 13% in the median and were mostly too high, most of all in the magnets Fe and FeSn, at 1.7 and 2.6 times the measured."}, "notes": ["BoltzTraP2 interpolated the bands from 2793 irreducible k-points. The sums over the Fermi surface are at 300 K, without spin–orbit coupling. The plasma frequency is Drude's, unscreened. All electrons are taken to have one mean free path λ, which isn't calculated. Correlations that make electrons heavier are left out."], "values": {"plasma_frequency_eV": 3.17, "rms_fermi_velocity_1e5_m_per_s": 3.07, "resistivity_times_mean_free_path_1e-16_ohm_m2": 16.5, "lowest_plasma_frequency_eV": 2.75, "highest_plasma_frequency_eV": 3.54, "resistivity_times_mean_free_path_along_best_axis_1e-16_ohm_m2": 13.4, "resistivity_times_mean_free_path_along_worst_axis_1e-16_ohm_m2": 21.2}, "structure": {"cell": {"a": 5.405, "b": 4.419, "c": 6.205, "beta": 90.14}, "sites": [["Zr", "1a", 0, 0, 0], ["Zr", "1a", 0.2239, 0, 0.4822], ["Zr", "1b", 0.5059, 0.5, 0.8442], ["Zr", "1b", 0.7177, 0.5, 0.3403], ["Ir", "1a", 0.5322, 0, 0.1153], ["Ir", "1a", 0.6961, 0, 0.6251], ["Ir", "1b", 0.1936, 0.5, 0.2114], ["Pd", "1b", 0.0242, 0.5, 0.7118]], "relaxed_in": "r²SCAN", "starting_structure": "a guess, made by putting other elements into another crystal's structure, and relaxing or resizing it with learned potentials"}, "ground_state": {"method": "r²SCAN", "program": "dft", "energy_above_hull_meV_per_atom": 4, "magnetic_order": "none"}, "notes_on_the_results": {"notes": ["The plasma frequency is 3.54 eV at 9° from c, 3.18 at 9° from the normal to the bc plane and 2.75 along b, with a root mean square of 3.17. On their own k-mesh, these sums have 0.76 states per eV and atom at the Fermi level.", "The resistivity times λ is 13.4 × 10⁻¹⁶ Ω m² at 3° from c, 16.6 at 3° from the normal to the bc plane and 21.2 along b, with a harmonic mean of 16.5."]}, "run_times": {"this_property": ["r²SCAN single point with band energies, 8 runs (8 atoms, 300 k-points): from 20 s (bands at 145 k-points) to 57 s (bands at 1,397 k-points) on 16 vCPUs, summing to 5.0 min.", "BoltzTraP2, band interpolation and Boltzmann transport, 4 runs (8 atoms, 6 bands): from 3 s (145 irreducible k-points) to 38 s (2,793 irreducible k-points) on 4 vCPUs, summing to 49 s.", "Together these used 83 vCPU-minutes."]}}